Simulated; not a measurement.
{"formula": "FrPd2O3", "space_group": "R-3m", "property": "orbital make-up of the electronic states", "method": {"name": "r²SCAN, with Löwdin's projections of the states", "program": "our DFT code", "known_error": "In our tests on 61 crystals, our DFT code and VASP agreed within 0.05 eV on a centre and 1 point on a share nine times in ten, but another choice of orbitals often changes a share by 10 to 60% of itself, and typically moves a centre by 0.1 eV, or by 0.3 for an early metal's d and 0.7 for a metal's p."}, "notes": ["Our DFT code projects the states on free atoms' orbitals, made orthogonal by Löwdin's method, and our own script averages over energy, so counts and shares are approximate.", "A shell's centre is the mean energy of the middle 80% of its filled states, over all its element's atoms, and its marks are the means around their 10% and 90% points. Its count includes its share of the bonds, so a formally empty shell has one too.", "What a shell has below the lowest energy that is counted, as in the 2s bands of N, O and F, is left out, so its count can be short.", "Energies are from the valence-band top, and states are counted down to −12 eV. A shell may have gaps between its marks, so its centre is a mean and needn't be a level. Weight in a distant band can pull a mark far out, and the centre too.", "The shares of the highest filled and the lowest empty state are means over any states that are degenerate with them. Those within 0.3 eV can differ, since a flatter band nearby can outweigh that state.", "The rest of the states lies in shells that aren't named, such as most elements' outer s, or in no orbital, as between the atoms. Most metals' empty p shells aren't projected on, so their neighbours' counts and shares take in part of that weight.", "The values leave out spin–orbit coupling.", "The remaining notes are on the crystal's structure and ground state.", "Nearly all the compounds of Fr from which the hull is built are copies of like elements' compounds, so a missing competing phase is likelier than usual.", "With spin–orbit coupling a gap in r²SCAN is usually too narrow, so it needn't be nearer the real one than the gap without."], "caution": "The crystal's structure or ground state is in some doubt; see the notes after the results.", "structure": {"cell": {"a": 6.242, "c": 20.628}, "sites": [["Fr", "6c", 0, 0, 0.1715], ["Pd", "3a", 0, 0, 0], ["Pd", "9e", 0.5, 0, 0], ["O", "18h", 0.1659, 0.8341, 0.7132]], "relaxed_in": "r²SCAN", "starting_structure": "a guess, made by putting other elements into another crystal's structure, with its cell estimated from like compounds, by learned potentials and a fit to DFT's volumes"}, "values": {"filled_shells": {"Pd 4d": {"electrons_per_atom": 8.4, "centre_eV": -2.94, "lower_mark_eV": -6.4, "upper_mark_eV": -0.9}, "O 2p": {"electrons_per_atom": 4.9, "centre_eV": -4.33, "lower_mark_eV": -6.8, "upper_mark_eV": -1.3}}, "shares_within_0.3_eV_of_the_valence_band_top_percent": {"Pd 4d": 72, "O 2p": 20, "the rest": 9}, "shares_within_0.3_eV_of_the_conduction_band_bottom_percent": {"Pd 4d": 46, "O 2p": 45, "the rest": 9}, "shares_of_the_highest_filled_state_percent": {"Pd 4d": 70, "O 2p": 21, "the rest": 9}, "shares_of_the_lowest_empty_state_percent": {"Pd 4d": 47, "O 2p": 44, "the rest": 9}}, "ground_state": {"method": "r²SCAN", "program": "our DFT code", "energy_above_hull_meV_per_atom": 0, "magnetic_order": "none"}, "notes_on_the_results": {"notes": ["The remaining notes are on the crystal's structure and ground state.", "In our tests on compounds of Rh, Ir, Pd, Pt or Au with oxygen or a halogen, so narrow a gap in r²SCAN was typically 45 to 65% narrower than HSE06's, which may itself be too wide."]}, "run_times": {"this_property": ["Our DFT code, r²SCAN single point with density of states (12 atoms, 6×6×6 k-mesh, 11×11×11 k-mesh for the density of states): 27 s on 16 vCPUs (Intel Xeon)."]}}